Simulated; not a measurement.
{"property": "how strain changes a point defect's energies", "host": "zinc-blende InP", "formula": "InP", "defect": "Sn on a site of In", "symbol": "Sn_In", "method": "Plane-wave PAW DFT, in a supercell of 256 sites with one k-point away from Γ, Gaussian smearing of 0.01 eV and no symmetry, at 0 K and without vibrations, dispersion or spin–orbit coupling. Each charge starts from its own lowest site, structure and spin, which a search of many sites, rebonded shapes and random moves had found in r²SCAN and HSE06, without strain and with an older build. HSE06 relaxed the atoms to 0.005 eV/Å without strain, and to 0.01 at each strain of the series. DD-r²SCAN and r²SCAN each moved the atoms again, without strain. Each method has its own lattice and elastic constants, and its cutoff's middle is 390 eV in HSE06, 450 eV in DD-r²SCAN and 450 eV in r²SCAN. DD-r²SCAN is a dielectric-dependent global hybrid on r²SCAN, whose 10.3% of exact exchange is the inverse of r²SCAN's optical permittivity. Each relaxed cell was searched for lower electronic states. A strained one starts from the unstrained structure and magnetic order, so another form may come lower under strain. Dipoles come from the stress less the perfect supercell's, averaged over the defect's own symmetry. Charged formation energies have Kumagai and Oba's correction, with r²SCAN's static permittivity and its slope in the strain. Their dipoles take the band edge's own slope, in place of the program's estimated offset.", "known_error": "Against measurements, and as a share of their mean size, HSE06 missed the volumes of 12 dopants in Si, Ge, GaAs and diamond by 20% on average, the pressure shifts of 16 levels in Si, Ge, GaAs and InP by 19%, and the traceless dipoles of 6 defects in Si and diamond by 26%, with every clear sign right. Most of those levels' shifts are largely the band's own. No other host was checked, and so no oxide or nitride.", "definitions": "Strain and stress are positive in tension. The conventional cell's a lies along x and its b in the plane of x and y, and tensors are listed as xx, yy, zz, yz, xz and xy. The elastic dipole is minus the formation energy's slope in the strain, with the atoms' chemical potentials fixed. The relaxation volume is that energy's slope in the pressure, where 1 Å³ is 6.24 meV/GPa. It's the crystal's change of volume at a fixed number of sites. An atom's listed neighbours are only its nearest, and may leave out bonds that are over about a tenth longer. A charged defect's values depend on where its electrons go, and have the Fermi level tied to the valence band's top unless they name the conduction band. Where a strain splits either edge, dipoles and slopes take its mean, while the series takes the highest valence state and the lowest conduction one. Under biaxial strain the crystal is a film on the named plane with a free face, and under uniaxial stress a bar along the named direction with free sides, both by linear elasticity.", "notes": [], "host_crystal": {"space_group": "F-43m", "a_b_c_Å": {"HSE06": [5.902, 5.902, 5.902], "DD-r²SCAN": [5.892, 5.892, 5.892], "r²SCAN": [5.907, 5.907, 5.907]}, "volume_per_atom_Å3": {"HSE06": 25.7, "DD-r²SCAN": 25.57, "r²SCAN": 25.76}, "bulk_modulus_GPa": {"HSE06": 69, "DD-r²SCAN": 71, "r²SCAN": 68}, "elastic_constants_in_HSE06_GPa": {"C11": 100, "C12": 54, "C44": 47}, "band_gap_eV": {"HSE06": 1.36, "DD-r²SCAN": 1.53, "r²SCAN": 1.03}, "gap_under_pressure_meV_per_GPa": {"HSE06": 88.5, "DD-r²SCAN": 87.7, "r²SCAN": 85.5}, "dipole_to_add_per_unit_charge_for_the_conduction_band_in_HSE06_eV": [6.1, 6.1, 6.1, 0.0, 0.0, 0.0]}, "states": [{"charge": 1, "net_spin_μB": 0, "structure_in_HSE06": {"point_group_within_0.04_Å": "-43m", "in_words": "One Sn has 4 P at 2.53 Å, and lies on a site of In, which in the perfect crystal has 4 neighbours at a mean 2.56 Å.", "nearest_atoms_Å": ["Sn 0.00 0.00 0.00", "P 1.46 1.46 -1.46", "P 1.46 -1.46 1.46", "P -1.46 1.46 1.46", "P -1.46 -1.46 -1.46"]}, "Bader_charges_and_volumes_in_HSE06": "Sn +1.08 e and 22.5 Å³; the perfect host's In +0.99 e and 21.4 Å³; the perfect host's P -0.99 e and 30.0 Å³", "elastic_dipole_eV": {"HSE06": [0.6, 0.6, 0.6, 0.0, 0.0, 0.0], "DD-r²SCAN": [0.7, 0.7, 0.7, 0.0, 0.0, 0.0], "r²SCAN": [0.8, 0.8, 0.8, 0.0, 0.0, 0.0]}, "relaxation_volume_Å3": {"HSE06": 1.4, "DD-r²SCAN": 1.6, "r²SCAN": 1.9}, "relaxation_volume_with_the_Fermi_level_at_the_conduction_band_Å3": {"HSE06": 15.6, "DD-r²SCAN": 15.6, "r²SCAN": 15.6}, "slopes_of_the_formation_energy": {"meV_per_%_of_biaxial_strain": {"(0 0 1)": {"HSE06": -6, "DD-r²SCAN": -6, "r²SCAN": -7}}, "meV_per_%_of_strain_under_uniaxial_stress": {"[1 1 0]": {"HSE06": -3, "DD-r²SCAN": -3, "r²SCAN": -4}}}}], "agreement_of_the_methods": "Each of the defect's volumes and slopes has 3 methods. Of the 2 that aren't close to zero, they agree on every sign, and their range is a median 12% of the largest size.", "series_in_HSE06": {"hydrostatic_pressure": {"volume_change_%": [-1.5, 0.0, 1.5], "pressure_GPa": [1.08, 0.0, -1.0], "band_gap_eV": [1.456, 1.364, 1.272], "charge_+1": {"change_in_formation_energy_meV": [10, 0, -8], "the_same_at_the_conduction_band_meV": [101, 0, -101], "mean_distance_from_Sn_to_its_4_nearest_P_Å": [2.521, 2.534, 2.547]}}, "biaxial_strain_on_(0 0 1)": {"strain_%": [-2.0, -1.0, 0.0, 1.0, 2.0], "stress_GPa": [-2.05, -0.99, 0.0, 0.94, 1.82], "volume_change_per_unit_strain": 0.93, "band_gap_eV": [1.398, 1.384, 1.364, 1.24, 1.119], "rise_of_the_valence_top_beyond_its_mean_slope_meV": [75, 36, 0, 66, 127], "what_spin–orbit_coupling_would_add_to_that_rise_meV": [-3, -2, 0, -21, -28], "charge_+1": {"change_in_formation_energy_meV": [87, 42, 0, 60, 116], "the_same_at_the_conduction_band_meV": [121, 61, 0, -64, -129], "mean_distance_from_Sn_to_its_4_nearest_P_Å": [2.52, 2.527, 2.534, 2.541, 2.549]}}, "uniaxial_stress_along_[1 1 0]": {"strain_%": [-1.0, 0.0, 1.0], "stress_GPa": [-0.97, 0.0, 0.94], "volume_change_per_unit_strain": 0.46, "band_gap_eV": [1.339, 1.364, 1.302], "rise_of_the_valence_top_beyond_its_mean_slope_meV": [51, 0, 32], "what_spin–orbit_coupling_would_add_to_that_rise_meV": [-18, 0, -8], "charge_+1": {"change_in_formation_energy_meV": [54, 0, 30], "the_same_at_the_conduction_band_meV": [29, 0, -33], "mean_distance_from_Sn_to_its_4_nearest_P_Å": [2.531, 2.534, 2.538]}}}, "run_times": ["HSE06 relaxation and search for lower states of the perfect supercell, in the DFT code (256 atoms): 72 s on one H200.", "HSE06 relaxation and search for lower states, in the DFT code (256 atoms): 83 s on one H100.", "HSE06 relaxations and searches for lower states under strain of the perfect supercell, in the DFT code, 3 runs (256 atoms): 112 to 225 s each on one H200.", "HSE06 relaxations and searches for lower states under strain, in the DFT code (256 atoms): 546 s on one H100.", "DD-r²SCAN relaxation and search for lower states of the perfect supercell, in the DFT code (256 atoms): 83 s on one H200.", "DD-r²SCAN relaxation and search for lower states, in the DFT code (256 atoms): 92 s on one H100.", "r²SCAN relaxation and search for lower states of the perfect supercell, in the DFT code (256 atoms): 167 s on 32 vCPUs (AMD EPYC).", "r²SCAN relaxation and search for lower states, in the DFT code (256 atoms): 299 s on 32 vCPUs (AMD EPYC 9755)."]}